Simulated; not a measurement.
{"series": "Adsorption of compounds of Al on 4H-SiC(0001), with one H on each top Si atom, beyond DFT", "what_changes": "the ligands", "about": "These values are gathered from the members' own records, and the series may have further members that aren't given here. A pair of members is compared in the methods that have both. The methods disagree on it if two put it in opposite orders, each by more than any stated margin, and it's otherwise too close to tell if one is within that margin. Signs are counted likewise. A percentage is null where the mean size is within the margin. Agreement between methods doesn't show that they're right.", "quantities": [{"quantity": "adsorption energy, in eV", "methods_and_checks": ["Plane-wave PAW DFT, with one adsorbate in a periodic slab's cell. A learned potential proposed the poses, r²SCAN+rVV10 relaxed the best, and the other functionals took its lowest structure, which they relaxed again on metals and left as it was elsewhere, so another form may be lower in them. Each value is for the lowest structure found in which the adsorbate stays whole, counted from the clean slab and the free adsorbate, and is negative for binding. A member that reacted in every start, or in effect in its lowest structure, is missing. Reactions weren't searched for and no barrier was calculated, so a member with no remark on a lower product may be only metastable too. Members can also differ in their cell, as each one's coverage shows, and unlike surfaces in their slab's thickness and in how fully they're ended. The methods beyond DFT are single points on r²SCAN+rVV10's structures. The RPA takes the whole slab and PBEsol's orbitals, and rSE adds renormalised single excitations. A CCSD(T)-corrected value is RPA+rSE's on the slab, or failing that r²SCAN+rVV10's, plus CCSD(T)'s difference from it on a capped cluster."], "members": [{"member": "AlCl3", "note": "1.0 per nm²; Al partly bonded to the surface's H at 2.05 Å; counted from the monomer, though its vapour can be largely dimers; in r²SCAN+rVV10 its class is unchecked against measurements; in CCSD(T) its class is unchecked against measurements", "CCSD(T)-corrected": -0.39, "RPA+rSE": -0.42, "RPA": -0.29, "r²SCAN+rVV10": -0.45, "rev-vdW-DF2": -0.43, "RPBE-D3": -0.49, "HSE06-D3": -0.68, "ωB97M-V": -0.5}, {"member": "AlMe2Cl", "note": "1.0 per nm²; no bond to the surface; counted from the monomer, though its vapour can be largely dimers; in r²SCAN+rVV10 its class is unchecked against measurements; in CCSD(T) its class is unchecked against measurements; a value beyond DFT has a doubt", "CCSD(T)-corrected": -0.33, "RPA+rSE": -0.35, "RPA": -0.25, "r²SCAN+rVV10": -0.38, "rev-vdW-DF2": -0.37, "RPBE-D3": -0.4, "HSE06-D3": -0.55, "ωB97M-V": -0.46}, {"member": "AlMe3", "note": "1.0 per nm²; no bond to the surface; counted from the monomer, though its vapour can be largely dimers; in r²SCAN+rVV10 its class is unchecked against measurements; in CCSD(T) its class is unchecked against measurements; a value beyond DFT has a doubt", "CCSD(T)-corrected": -0.32, "RPA+rSE": -0.34, "RPA": -0.25, "r²SCAN+rVV10": -0.37, "rev-vdW-DF2": -0.36, "RPBE-D3": -0.39, "HSE06-D3": -0.52, "ωB97M-V": -0.45}], "agreement": {"margin": 0.05, "all methods": {"on_each_member's_sign": {"agree": 3, "disagree": 0}, "on_each_pair's_order": {"agree": 0, "disagree": 0, "too_close_to_tell": 3}}, "RPA+rSE against CCSD(T)-corrected": {"on_each_member's_sign": {"agree": 3, "disagree": 0}, "on_each_pair's_order": {"agree": 2, "disagree": 0, "too_close_to_tell": 1}, "mean_difference": -0.0233, "mean_absolute_difference_as_percent_of_the_mean_size": 6.7, "mean_absolute_difference_in_changes_between_members_as_percent_of_their_mean_size": null}, "RPA against CCSD(T)-corrected": {"on_each_member's_sign": {"agree": 3, "disagree": 0}, "on_each_pair's_order": {"agree": 0, "disagree": 0, "too_close_to_tell": 3}, "mean_difference": 0.0833, "mean_absolute_difference_as_percent_of_the_mean_size": 24.0, "mean_absolute_difference_in_changes_between_members_as_percent_of_their_mean_size": null}, "r²SCAN+rVV10 against CCSD(T)-corrected": {"on_each_member's_sign": {"agree": 3, "disagree": 0}, "on_each_pair's_order": {"agree": 2, "disagree": 0, "too_close_to_tell": 1}, "mean_difference": -0.0533, "mean_absolute_difference_as_percent_of_the_mean_size": 15.4, "mean_absolute_difference_in_changes_between_members_as_percent_of_their_mean_size": null}, "rev-vdW-DF2 against CCSD(T)-corrected": {"on_each_member's_sign": {"agree": 3, "disagree": 0}, "on_each_pair's_order": {"agree": 2, "disagree": 0, "too_close_to_tell": 1}, "mean_difference": -0.04, "mean_absolute_difference_as_percent_of_the_mean_size": 11.5, "mean_absolute_difference_in_changes_between_members_as_percent_of_their_mean_size": null}, "RPBE-D3 against CCSD(T)-corrected": {"on_each_member's_sign": {"agree": 3, "disagree": 0}, "on_each_pair's_order": {"agree": 2, "disagree": 0, "too_close_to_tell": 1}, "mean_difference": -0.08, "mean_absolute_difference_as_percent_of_the_mean_size": 23.1, "mean_absolute_difference_in_changes_between_members_as_percent_of_their_mean_size": null}, "HSE06-D3 against CCSD(T)-corrected": {"on_each_member's_sign": {"agree": 3, "disagree": 0}, "on_each_pair's_order": {"agree": 2, "disagree": 0, "too_close_to_tell": 1}, "mean_difference": -0.237, "mean_absolute_difference_as_percent_of_the_mean_size": 68.3, "mean_absolute_difference_in_changes_between_members_as_percent_of_their_mean_size": null}, "ωB97M-V against CCSD(T)-corrected": {"on_each_member's_sign": {"agree": 3, "disagree": 0}, "on_each_pair's_order": {"agree": 0, "disagree": 0, "too_close_to_tell": 3}, "mean_difference": -0.123, "mean_absolute_difference_as_percent_of_the_mean_size": 35.6, "mean_absolute_difference_in_changes_between_members_as_percent_of_their_mean_size": null}}}]}